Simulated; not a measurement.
{"formula": "KRaGdWO6", "space_group": "F-43m", "property": "orbital make-up of the electronic states", "method": {"name": "r²SCAN, with Löwdin's projections of the states", "program": "our DFT code", "known_error": "In our tests on 61 crystals, our DFT code and VASP agreed within 0.05 eV on a centre and 1 point on a share nine times in ten, but another choice of orbitals often changes a share by 10 to 60% of itself, and typically moves a centre by 0.1 eV, or by 0.3 for an early metal's d and 0.7 for a metal's p."}, "notes": ["Our DFT code projects the states on free atoms' orbitals, made orthogonal by Löwdin's method, and our own script averages over energy, so counts and shares are approximate.", "A shell's centre is the mean energy of the middle 80% of its filled states, over all its element's atoms, and its marks are the means around their 10% and 90% points. Its count includes its share of the bonds, so a formally empty shell has one too.", "What a shell has below the lowest energy that is counted, as in the 2s bands of N, O and F, is left out, so its count can be short.", "r²SCAN puts Gd's filled 4f states about 3 eV too high, and its empty ones too low.", "Energies are from the valence-band top, and states are counted down to −12 eV, or −17 for K 3p. A shell may have gaps between its marks, so its centre is a mean and needn't be a level. Weight in a distant band can pull a mark far out, and the centre too.", "The shares of the highest filled and the lowest empty state are means over any states that are degenerate with them. Those within 0.3 eV can differ, since a flatter band nearby can outweigh that state.", "The rest of the states lies in shells that aren't named, such as most elements' outer s, or in no orbital, as between the atoms. Most metals' empty p shells aren't projected on, so their neighbours' counts and shares take in part of that weight.", "The empty d shell of Ra is projected on for the shares, and not for the counts.", "The d shells of Ra and Gd are wide enough to take in part of the neighbours' states, so their weight in the filled states can be too high.", "These states are calculated without spin–orbit coupling, which would split Gd 4f and W 5d.", "The remaining notes are on the crystal's structure and ground state.", "Nearly all the compounds of Ra from which the hull is built are copies of like elements' compounds, so a missing competing phase is likelier than usual.", "The gap in r²SCAN is typically 20 to 30% too narrow, by our tests.", "r²SCAN can choose the wrong magnetic order, or give one to a crystal that really has none."], "caution": "The crystal's structure or ground state is in some doubt; see the notes after the results.", "structure": {"cell": {"a": 8.445}, "sites": [["K", "4a", 0, 0, 0], ["Ra", "4b", 0.5, 0.5, 0.5], ["Gd", "4c", 0.25, 0.25, 0.25], ["W", "4d", 0.75, 0.75, 0.75], ["O", "24g", 0.5215, 0.25, 0.25]], "relaxed_in": "r²SCAN", "starting_structure": "a guess, made by putting other elements into another crystal's structure, with its cell estimated from like compounds, by learned potentials and a fit to DFT's volumes"}, "values": {"filled_shells": {"K 3p": {"electrons_per_atom": 6.0, "centre_eV": -11.72, "lower_mark_eV": -11.8, "upper_mark_eV": -11.7}, "Gd 5d": {"electrons_per_atom": 1.3, "centre_eV": -2.59, "lower_mark_eV": -6.0, "upper_mark_eV": -0.9}, "Gd 4f": {"electrons_per_atom": 7.1, "centre_eV": -2.12, "lower_mark_eV": -2.5, "upper_mark_eV": -1.4}, "W 5d": {"electrons_per_atom": 3.1, "centre_eV": -3.87, "lower_mark_eV": -4.6, "upper_mark_eV": -3.3}, "O 2p": {"electrons_per_atom": 5.0, "centre_eV": -1.88, "lower_mark_eV": -4.2, "upper_mark_eV": -0.3}}, "shares_within_0.3_eV_of_the_valence_band_top_percent": {"O 2p": 96, "Gd 4f": 2, "the rest": 2}, "shares_within_0.3_eV_of_the_conduction_band_bottom_percent": {"W 5d": 57, "Gd 5d": 24, "O 2p": 12, "Ra 6d": 4, "the rest": 3}, "shares_of_the_highest_filled_state_percent": {"O 2p": 99, "the rest": 1}, "shares_of_the_lowest_empty_state_percent": {"W 5d": 59, "Gd 5d": 27, "O 2p": 7, "Ra 6d": 4, "the rest": 3}, "other_spins_edge_below_the_valence_band_top_eV": 0.01, "other_spins_edge_above_the_conduction_band_bottom_eV": 0.15, "top_and_bottom_have_opposite_spins": false}, "ground_state": {"method": "r²SCAN", "program": "our DFT code", "energy_above_hull_meV_per_atom": 0, "magnetic_order": "ferromagnetic", "kind_of_order_is_decided_in_this_method": false}, "notes_on_the_results": {"notes": ["The highest energy at which K 3p holds most of the states is −11.63 eV, and the next band begins 2.20 eV above that.", "The remaining notes are on the crystal's structure and ground state.", "The magnetic order is undecided, since the lowest states are too close to rank with confidence.", "The gap depends on the order: in r²SCAN and on the same k-points, another state, with opposed spins and no net moment, has a gap that is 0.08 eV wider."]}, "run_times": {"this_property": ["Our DFT code, r²SCAN single point with density of states, 2 runs (10 atoms, 5×5×5 k-mesh, 12×12×12 k-mesh for the density of states, spin-polarised): 15 to 55 s each on 16 vCPUs.", "Of these, the runs added for the analysis of the shells (methods run: r²SCAN) used 4.0 vCPU-minutes.", "Of these, the runs added for the analysis of the band edges (methods run: r²SCAN) used 15 vCPU-minutes.", "A calculation may also rest on runs that weren't added for it."]}}